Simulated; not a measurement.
{"formula": "YNi2In2", "space_group": "P4/nmm", "property": "orbital make-up of the electronic states", "method": {"name": "r²SCAN, with Löwdin's projections of the states", "program": "our DFT code", "known_error": "In our tests on 61 crystals, our DFT code and VASP agreed within 0.05 eV on a centre and 1 point on a share nine times in ten, but another choice of orbitals often changes a share by 10 to 60% of itself, and typically moves a centre by 0.1 eV, or by 0.3 for an early metal's d and 0.7 for a metal's p."}, "notes": ["Our DFT code projects the states on free atoms' orbitals, made orthogonal by Löwdin's method, and our own script averages over energy, so counts and shares are approximate.", "A shell's centre is the mean energy of the middle 80% of its filled states, over all its element's atoms, and its marks are the means around their 10% and 90% points. Its count includes its share of the bonds, so a formally empty shell has one too.", "Energies are from the Fermi level, and states are counted down to −12 eV, or −17 for Y 4d, In 5s and In 5p. A shell may have gaps between its marks, so its centre is a mean and needn't be a level. Weight in a distant band can pull a mark far out, and the centre too.", "Densities of states are of both spins, and are converged to about 5%, except beside narrow peaks and in dips. Those at the Fermi level are averaged over about 0.1 eV, so beside a steep edge they take in its tail.", "The rest of the states lies in shells that aren't named, such as most elements' outer s, or in no orbital, as between the atoms. Most metals' empty p shells aren't projected on, so their neighbours' counts and shares take in part of that weight.", "The d shell of Y is wide enough to take in part of the neighbours' states, so its weight in the filled states and at the Fermi level can be too high.", "These states are calculated without spin–orbit coupling, which would split In 5p."], "structure": {"origin_choice": 2, "cell": {"a": 4.411, "c": 9.913}, "sites": [["Y", "2c", 0.25, 0.25, 0.2334], ["Ni", "2a", 0.75, 0.25, 0], ["Ni", "2c", 0.25, 0.25, 0.6309], ["In", "2b", 0.75, 0.25, 0.5], ["In", "2c", 0.25, 0.25, 0.8777]], "relaxed_in": "r²SCAN", "starting_structure": "a guess, made by putting other elements into a known structure and scaling its cell"}, "values": {"filled_shells": {"Y 4d": {"electrons_per_atom": 2.0, "centre_eV": -2.2, "lower_mark_eV": -6.0, "upper_mark_eV": -0.2}, "Ni 3d": {"electrons_per_atom": 8.9, "centre_eV": -1.61, "lower_mark_eV": -2.6, "upper_mark_eV": -0.9}, "In 5s": {"electrons_per_atom": 1.2, "centre_eV": -6.05, "lower_mark_eV": -8.3, "upper_mark_eV": -2.6}, "In 5p": {"electrons_per_atom": 2.4, "centre_eV": -2.76, "lower_mark_eV": -6.2, "upper_mark_eV": -0.5}}, "states_at_the_fermi_level_per_eV_per_atom": 0.69, "mean_states_per_eV_per_atom_in_ranges_from_the_fermi_level": {"−1.5 to 0 eV": 1.58, "−0.3 to 0 eV": 0.77, "0 to 0.3 eV": 0.66, "0 to 1.5 eV": 0.49}, "shares_at_the_fermi_level_percent": {"Ni 3d": 38, "In 5p": 27, "Y 4d": 26, "In 5s": 3, "the rest": 6}, "states_at_the_fermi_level_per_eV_per_atom_of_its_element": {"Y 4d": 0.88, "Ni 3d": 0.65, "In 5s": 0.049, "In 5p": 0.46}}, "ground_state": {"method": "r²SCAN", "program": "our DFT code", "energy_above_hull_meV_per_atom": 129, "magnetic_order": "none"}, "notes_on_the_results": {"notes": ["Within 1.5 eV of the Fermi level the density of states, per eV and atom and averaged over about 0.1 eV, is highest (5.59) at −1.40 eV. It stays above half of that from −1.58 to −1.23 eV, which reaches beyond those 1.5 eV. Within 1.5 eV of the Fermi level it is lowest (0.38) at +0.85 eV."]}, "run_times": {"this_property": ["Our DFT code, r²SCAN single point with density of states (10 atoms, 256 k-points, 1,575-point k-mesh for the density of states): 21 s on 16 vCPUs (AMD EPYC)."]}}